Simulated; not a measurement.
{"series": "Thermal ALD from Ir(hfac)(CO)2 and H2", "what_changes": "the film or its face", "about": "These values are gathered from the members' own records, and the series may have further members that aren't given here. A pair of members is compared in the methods that have both. The methods disagree on it if two put it in opposite orders, each by more than any stated margin, and it's otherwise too close to tell if one is within that margin. Signs are counted likewise. A percentage is null where the mean size is within the margin. Agreement between methods doesn't show that they're right.", "quantities": [{"quantity": "the lowest temperature at which the film grows, limited or not, in K", "methods_and_checks": ["Our own mean-field simulations of thermal ALD on one face of the film, every 25 °C from 50 to 650 °C, with rate constants from plane-wave DFT: rev-vdW-DF2's structures and vibrations, and each functional's single points. Doses are 10 Pa of the precursor for 2 s and 100 Pa of each co-reactant for 10 s. optB88-vdW is close kin to rev-vdW-DF2, and RPBE has no dispersion, which can give a molecule a false barrier to landing. The model has only the film's own surface and buries free carbon only where a quantity says so, so it can miss the decomposition that ends a real window. It assumes that by-products never return, so that an uphill cycle can run, that a dose of Si or B limits itself, and that just one layer of a compound film can react in a cycle, and mixes freely. It also assumes that H and a co-reactant's own species don't crowd the precursor's, though in DFT's layers they do. Many windows rest on that, so a note gives rev-vdW-DF2's value with shared crowding where it differs. Each cycle has its own list of steps, whose choice can change a carbon-bearing precursor's growth hundreds of times, and decide whether there is any. A full layer can jam, since a step's products need their whole size in it, which can give a false lack of growth. Growth can be very sensitive to those sizes: making one residue 7% smaller cut one cycle's a hundredfold, and giving fragments that differ only in H their own sizes, in place of one, moved some onsets by over 200 K, in several functionals alike. Growth counts as the film's where it's near its composition, the precursor doesn't go on depositing with its residues, and no one foreign solid stays favoured, with over one atom a nm² of its foreign elements on the face, through all the doses (in unlimited growth, the precursor's) of the last cycle, or of most of the last ones where they swing. One usually is after some dose, so a real film may be impure. Growth doesn't count as self-limited where a longer dose of the precursor, or of a co-reactant with Al or Zn, was found to raise the deposit steeply, to several layers. All four functionals put every checked deposition from a halide, a carbonyl or RuO4 too far uphill, by about half of its enthalpy's mean size, so a lack of growth, or etching, may be false even where they agree. This model missed our pass mark against published processes (70% of each outcome right, and temperatures within 50 K, better than guessing their median and 75% in order). So did an earlier version, whose cases guided its changes. It ran at its own doses, on flat faces, and is fitted to no case, but wasn't built blind to any. Growth counted, self-limited or not, at any temperature that the paper tried, unless one foreign solid stayed favoured. The figures are rev-vdW-DF2's. Its new cases are too few for a pass. Of 6 processes that grew the metal, it grew it in 3, but all of those are just old cases with one more dose. In 6 that grew an oxide or a nitride, it grew no metal, but nothing else either. For 7 precursors, its temperatures of decomposition were a mean 219 K from the published ones (42% of the absolute temperature; +162 K with its sign), or 120 K (23%; +40 K) if their carbon can become graphite, against 85 K for guessing their median. Many of the published ones are only upper bounds, and one is disputed. On the old cases, which are no test of the changes, it grew the metal in 19 of the 24 that did (RPBE in 4, and rev-vdW-DF2 in 2 if every adsorbate crowds every other), and wrongly in 3 of the 11 that didn't. It was off by 78 K (16%; +58 K) in 18 lowest reported temperatures of growth, against 47 K for guessing, and by 267 K (50%; +255 K) in 8 of decomposition, or 126 K (24%; +37 K) with graphite, against 86 K. Temperatures outside 50 to 650 °C count as those ends, and without graphite 9 of the 15 precursors didn't decompose below 650 °C. Most of the processes that grew the metal burn the ligands of Ru, Rh or Ir, and none confirms the model's growth from a chloride, or of a silicide or an aluminide. The model also missed our pass mark on published processes for Co, Cu, Ni, Pt, W and four nitrides, with no silicide or aluminide among them. They were listed beforehand, but the model was then changed after runs on closely related cycles, and a few weren't calculated. In rev-vdW-DF2 it grew the metal in 13 of 15 that did (7 if every adsorbate crowds every other, and 4 in RPBE), though two of those were only a Cu precursor's own decomposition. The count stayed at 13 until more of nitrogen's steps were added, which made it 14, but that came after these results had been seen, so the gain is no test. It grew the metal in just 2 of 12 more that had been set aside as poorer tests. It grew a conducting nitride in 2 of 10 that did, and only from 450 °C. Of 28 that gave an oxide, another nitride or nothing, it wrongly grew the conductor in 11 (4 with that crowding), and nothing in 14. With O₂ or O₃ as the only co-reactant, all 12 processes of Co, Cu, Ni and W really gave oxides, but it gave the metal in 7. It was off by a mean 122 K (23% of the absolute temperature; +89 K with its sign) in 11 lowest reported temperatures of growth, most of all on the nitrides, against 79 K for guessing their median. In 11 temperatures of decomposition, many only bounds and none on Cu or Ni, it was off by 264 K (51%; +264 K), or 135 K (26%; +84 K) with graphite, against 66 K. Those figures count as 650 °C the 2 that didn't grow below that, and the 7 that didn't decompose (1 with graphite)."], "members": [{"member": "Ir(100)", "note": "With shared crowding, 623 K. The cycles already deposit from 598 K in RPBE (solid C), and only the favouring of that solid keeps this from counting. How much of it would form wasn't calculated. At 325 °C rev-vdW-DF2 favours solid C after Ir(hfac)(CO)2, by 0.77 eV an atom. The model keeps such atoms on top, for another dose to remove, so a real film may be less pure, or that solid. The precursor's carbon has no sink in the model's main runs, so any that stays shuts the face, and limits the growth by assumption. A lack of deposition by the precursor alone, or a window's upper end, is therefore no sign that it's stable. In the other limit, if its carbon can also become graphite with no barrier, which may be too easy, the precursor alone still stops up to 650 °C in rev-vdW-DF2. Other residues, or fragments that don't reach bare C, can still shut the face, so that is no sign of stability either.", "rev-vdW-DF2": 523.0, "r²SCAN+rVV10": 498.0, "optB88-vdW": 498.0, "RPBE": 873.0}, {"member": "Ir(111)", "note": "None up to 923 K in rev-vdW-DF2 and RPBE. The cycles already deposit from 448 K in rev-vdW-DF2 (solid C) and 448 K in optB88-vdW (solid C), and only the favouring of that solid keeps this from counting. How much of it would form wasn't calculated. The precursor's carbon has no sink in the model's main runs, so any that stays shuts the face, and limits the growth by assumption. A lack of deposition by the precursor alone, or a window's upper end, is therefore no sign that it's stable. In the other limit, if its carbon can also become graphite with no barrier, which may be too easy, the precursor alone still stops up to 650 °C in rev-vdW-DF2. Other residues, or fragments that don't reach bare C, can still shut the face, so that is no sign of stability either.", "r²SCAN+rVV10": 473.0, "optB88-vdW": 848.0}, {"member": "Ir(211)", "note": "With shared crowding, 498 K. The cycles already deposit from 398 K in optB88-vdW (solid C) and 398 K in RPBE (solid C), and only the favouring of that solid keeps this from counting. How much of it would form wasn't calculated. At 275 °C rev-vdW-DF2 favours solid C after Ir(hfac)(CO)2, by 0.75 eV an atom. The model keeps such atoms on top, for another dose to remove, so a real film may be less pure, or that solid. In the model all sites are alike, and each fragment and top has the best place that was found, so on this face every site can act as the step's edge, and the terraces have no paths of their own. As the precursor lands, a ligand already lets go of much of its hold on the metal, so its binding includes that, and its first barriers aren't those of the whole molecule. Whether a search finds such a form is partly chance, and can make similar precursors' binding differ by over 2 eV. The precursor's carbon has no sink in the model's main runs, so any that stays shuts the face, and limits the growth by assumption. A lack of deposition by the precursor alone, or a window's upper end, is therefore no sign that it's stable. In the other limit, if its carbon can also become graphite with no barrier, which may be too easy, the precursor alone still stops up to 650 °C in rev-vdW-DF2. Other residues, or fragments that don't reach bare C, can still shut the face, so that is no sign of stability either. At 175 to 200 °C in rev-vdW-DF2; 150 °C in r²SCAN+rVV10; 175 to 225 °C in optB88-vdW; 125 °C in RPBE the cycles don't settle, but swing, and their mean is given. Such swings need the model's uniform layer, and may not be real.", "rev-vdW-DF2": 423.0, "r²SCAN+rVV10": 448.0, "optB88-vdW": 423.0, "RPBE": 423.0}], "agreement": {"margin": 25.0, "all methods but RPBE": {"on_each_member's_sign": {"agree": 3, "disagree": 0}, "on_each_pair's_order": {"agree": 1, "disagree": 0, "too_close_to_tell": 2}}, "all methods": {"on_each_member's_sign": {"agree": 3, "disagree": 0}, "on_each_pair's_order": {"agree": 1, "disagree": 0, "too_close_to_tell": 2}}, "optB88-vdW against r²SCAN+rVV10": {"on_each_member's_sign": {"agree": 3, "disagree": 0}, "on_each_pair's_order": {"agree": 1, "disagree": 0, "too_close_to_tell": 2}, "mean_difference": 117.0, "mean_absolute_difference_as_percent_of_the_mean_size": 28.2, "mean_absolute_difference_in_changes_between_members_as_percent_of_their_mean_size": 800.0}, "rev-vdW-DF2 against r²SCAN+rVV10": {"on_each_member's_sign": {"agree": 2, "disagree": 0}, "on_each_pair's_order": {"agree": 1, "disagree": 0}, "mean_difference": 0.0, "mean_absolute_difference_as_percent_of_the_mean_size": 5.3, "mean_absolute_difference_in_changes_between_members_as_percent_of_their_mean_size": 100.0}, "RPBE against r²SCAN+rVV10": {"on_each_member's_sign": {"agree": 2, "disagree": 0}, "on_each_pair's_order": {"agree": 1, "disagree": 0}, "mean_difference": 175.0, "mean_absolute_difference_as_percent_of_the_mean_size": 42.3, "mean_absolute_difference_in_changes_between_members_as_percent_of_their_mean_size": 800.0}}}, {"quantity": "the lowest temperature at which one dose of the precursor by itself leaves a C atom a nm² in broken ligands, in K", "methods_and_checks": ["Our own mean-field simulations of thermal ALD on one face of the film, every 25 °C from 50 to 650 °C, with rate constants from plane-wave DFT: rev-vdW-DF2's structures and vibrations, and each functional's single points. Doses are 10 Pa of the precursor for 2 s and 100 Pa of each co-reactant for 10 s. optB88-vdW is close kin to rev-vdW-DF2, and RPBE has no dispersion, which can give a molecule a false barrier to landing. The model has only the film's own surface and buries free carbon only where a quantity says so, so it can miss the decomposition that ends a real window. It assumes that by-products never return, so that an uphill cycle can run, that a dose of Si or B limits itself, and that just one layer of a compound film can react in a cycle, and mixes freely. It also assumes that H and a co-reactant's own species don't crowd the precursor's, though in DFT's layers they do. Many windows rest on that, so a note gives rev-vdW-DF2's value with shared crowding where it differs. Each cycle has its own list of steps, whose choice can change a carbon-bearing precursor's growth hundreds of times, and decide whether there is any. A full layer can jam, since a step's products need their whole size in it, which can give a false lack of growth. Growth can be very sensitive to those sizes: making one residue 7% smaller cut one cycle's a hundredfold, and giving fragments that differ only in H their own sizes, in place of one, moved some onsets by over 200 K, in several functionals alike. Growth counts as the film's where it's near its composition, the precursor doesn't go on depositing with its residues, and no one foreign solid stays favoured, with over one atom a nm² of its foreign elements on the face, through all the doses (in unlimited growth, the precursor's) of the last cycle, or of most of the last ones where they swing. One usually is after some dose, so a real film may be impure. Growth doesn't count as self-limited where a longer dose of the precursor, or of a co-reactant with Al or Zn, was found to raise the deposit steeply, to several layers. All four functionals put every checked deposition from a halide, a carbonyl or RuO4 too far uphill, by about half of its enthalpy's mean size, so a lack of growth, or etching, may be false even where they agree. This model missed our pass mark against published processes (70% of each outcome right, and temperatures within 50 K, better than guessing their median and 75% in order). So did an earlier version, whose cases guided its changes. It ran at its own doses, on flat faces, and is fitted to no case, but wasn't built blind to any. Growth counted, self-limited or not, at any temperature that the paper tried, unless one foreign solid stayed favoured. The figures are rev-vdW-DF2's. Its new cases are too few for a pass. Of 6 processes that grew the metal, it grew it in 3, but all of those are just old cases with one more dose. In 6 that grew an oxide or a nitride, it grew no metal, but nothing else either. For 7 precursors, its temperatures of decomposition were a mean 219 K from the published ones (42% of the absolute temperature; +162 K with its sign), or 120 K (23%; +40 K) if their carbon can become graphite, against 85 K for guessing their median. Many of the published ones are only upper bounds, and one is disputed. On the old cases, which are no test of the changes, it grew the metal in 19 of the 24 that did (RPBE in 4, and rev-vdW-DF2 in 2 if every adsorbate crowds every other), and wrongly in 3 of the 11 that didn't. It was off by 78 K (16%; +58 K) in 18 lowest reported temperatures of growth, against 47 K for guessing, and by 267 K (50%; +255 K) in 8 of decomposition, or 126 K (24%; +37 K) with graphite, against 86 K. Temperatures outside 50 to 650 °C count as those ends, and without graphite 9 of the 15 precursors didn't decompose below 650 °C. Most of the processes that grew the metal burn the ligands of Ru, Rh or Ir, and none confirms the model's growth from a chloride, or of a silicide or an aluminide. The model also missed our pass mark on published processes for Co, Cu, Ni, Pt, W and four nitrides, with no silicide or aluminide among them. They were listed beforehand, but the model was then changed after runs on closely related cycles, and a few weren't calculated. In rev-vdW-DF2 it grew the metal in 13 of 15 that did (7 if every adsorbate crowds every other, and 4 in RPBE), though two of those were only a Cu precursor's own decomposition. The count stayed at 13 until more of nitrogen's steps were added, which made it 14, but that came after these results had been seen, so the gain is no test. It grew the metal in just 2 of 12 more that had been set aside as poorer tests. It grew a conducting nitride in 2 of 10 that did, and only from 450 °C. Of 28 that gave an oxide, another nitride or nothing, it wrongly grew the conductor in 11 (4 with that crowding), and nothing in 14. With O₂ or O₃ as the only co-reactant, all 12 processes of Co, Cu, Ni and W really gave oxides, but it gave the metal in 7. It was off by a mean 122 K (23% of the absolute temperature; +89 K with its sign) in 11 lowest reported temperatures of growth, most of all on the nitrides, against 79 K for guessing their median. In 11 temperatures of decomposition, many only bounds and none on Cu or Ni, it was off by 264 K (51%; +264 K), or 135 K (26%; +84 K) with graphite, against 66 K. Those figures count as 650 °C the 2 that didn't grow below that, and the 7 that didn't decompose (1 with graphite)."], "members": [{"member": "Ir(100)", "note": "Perhaps lower in rev-vdW-DF2, r²SCAN+rVV10, optB88-vdW and RPBE. The precursor's carbon has no sink in the model's main runs, so any that stays shuts the face, and limits the growth by assumption. A lack of deposition by the precursor alone, or a window's upper end, is therefore no sign that it's stable. In the other limit, if its carbon can also become graphite with no barrier, which may be too easy, the precursor alone still stops up to 650 °C in rev-vdW-DF2. Other residues, or fragments that don't reach bare C, can still shut the face, so that is no sign of stability either.", "rev-vdW-DF2": 323.0, "r²SCAN+rVV10": 323.0, "optB88-vdW": 323.0, "RPBE": 323.0}, {"member": "Ir(111)", "note": "None up to 923 K in RPBE. Perhaps lower in rev-vdW-DF2, r²SCAN+rVV10 and optB88-vdW. The precursor's carbon has no sink in the model's main runs, so any that stays shuts the face, and limits the growth by assumption. A lack of deposition by the precursor alone, or a window's upper end, is therefore no sign that it's stable. In the other limit, if its carbon can also become graphite with no barrier, which may be too easy, the precursor alone still stops up to 650 °C in rev-vdW-DF2. Other residues, or fragments that don't reach bare C, can still shut the face, so that is no sign of stability either.", "rev-vdW-DF2": 323.0, "r²SCAN+rVV10": 323.0, "optB88-vdW": 323.0}, {"member": "Ir(211)", "note": "Perhaps lower in rev-vdW-DF2, r²SCAN+rVV10, optB88-vdW and RPBE. In the model all sites are alike, and each fragment and top has the best place that was found, so on this face every site can act as the step's edge, and the terraces have no paths of their own. As the precursor lands, a ligand already lets go of much of its hold on the metal, so its binding includes that, and its first barriers aren't those of the whole molecule. Whether a search finds such a form is partly chance, and can make similar precursors' binding differ by over 2 eV. The precursor's carbon has no sink in the model's main runs, so any that stays shuts the face, and limits the growth by assumption. A lack of deposition by the precursor alone, or a window's upper end, is therefore no sign that it's stable. In the other limit, if its carbon can also become graphite with no barrier, which may be too easy, the precursor alone still stops up to 650 °C in rev-vdW-DF2. Other residues, or fragments that don't reach bare C, can still shut the face, so that is no sign of stability either.", "rev-vdW-DF2": 323.0, "r²SCAN+rVV10": 323.0, "optB88-vdW": 323.0, "RPBE": 323.0}], "agreement": {"margin": 25.0, "all methods but RPBE": {"on_each_member's_sign": {"agree": 3, "disagree": 0}, "on_each_pair's_order": {"agree": 0, "disagree": 0, "too_close_to_tell": 3}}, "all methods": {"on_each_member's_sign": {"agree": 3, "disagree": 0}, "on_each_pair's_order": {"agree": 0, "disagree": 0, "too_close_to_tell": 3}}, "r²SCAN+rVV10 against rev-vdW-DF2": {"on_each_member's_sign": {"agree": 3, "disagree": 0}, "on_each_pair's_order": {"agree": 0, "disagree": 0, "too_close_to_tell": 3}, "mean_difference": 0.0, "mean_absolute_difference_as_percent_of_the_mean_size": 0.0, "mean_absolute_difference_in_changes_between_members_as_percent_of_their_mean_size": null}, "optB88-vdW against rev-vdW-DF2": {"on_each_member's_sign": {"agree": 3, "disagree": 0}, "on_each_pair's_order": {"agree": 0, "disagree": 0, "too_close_to_tell": 3}, "mean_difference": 0.0, "mean_absolute_difference_as_percent_of_the_mean_size": 0.0, "mean_absolute_difference_in_changes_between_members_as_percent_of_their_mean_size": null}, "RPBE against rev-vdW-DF2": {"on_each_member's_sign": {"agree": 2, "disagree": 0}, "on_each_pair's_order": {"agree": 0, "disagree": 0, "too_close_to_tell": 1}, "mean_difference": 0.0, "mean_absolute_difference_as_percent_of_the_mean_size": 0.0, "mean_absolute_difference_in_changes_between_members_as_percent_of_their_mean_size": null}}}, {"quantity": "the width of the film's window of self-limited growth up to 400 °C, in K (25 for each temperature in it)", "methods_and_checks": ["Our own mean-field simulations of thermal ALD on one face of the film, every 25 °C from 50 to 650 °C, with rate constants from plane-wave DFT: rev-vdW-DF2's structures and vibrations, and each functional's single points. Doses are 10 Pa of the precursor for 2 s and 100 Pa of each co-reactant for 10 s. optB88-vdW is close kin to rev-vdW-DF2, and RPBE has no dispersion, which can give a molecule a false barrier to landing. The model has only the film's own surface and buries free carbon only where a quantity says so, so it can miss the decomposition that ends a real window. It assumes that by-products never return, so that an uphill cycle can run, that a dose of Si or B limits itself, and that just one layer of a compound film can react in a cycle, and mixes freely. It also assumes that H and a co-reactant's own species don't crowd the precursor's, though in DFT's layers they do. Many windows rest on that, so a note gives rev-vdW-DF2's value with shared crowding where it differs. Each cycle has its own list of steps, whose choice can change a carbon-bearing precursor's growth hundreds of times, and decide whether there is any. A full layer can jam, since a step's products need their whole size in it, which can give a false lack of growth. Growth can be very sensitive to those sizes: making one residue 7% smaller cut one cycle's a hundredfold, and giving fragments that differ only in H their own sizes, in place of one, moved some onsets by over 200 K, in several functionals alike. Growth counts as the film's where it's near its composition, the precursor doesn't go on depositing with its residues, and no one foreign solid stays favoured, with over one atom a nm² of its foreign elements on the face, through all the doses (in unlimited growth, the precursor's) of the last cycle, or of most of the last ones where they swing. One usually is after some dose, so a real film may be impure. Growth doesn't count as self-limited where a longer dose of the precursor, or of a co-reactant with Al or Zn, was found to raise the deposit steeply, to several layers. All four functionals put every checked deposition from a halide, a carbonyl or RuO4 too far uphill, by about half of its enthalpy's mean size, so a lack of growth, or etching, may be false even where they agree. This model missed our pass mark against published processes (70% of each outcome right, and temperatures within 50 K, better than guessing their median and 75% in order). So did an earlier version, whose cases guided its changes. It ran at its own doses, on flat faces, and is fitted to no case, but wasn't built blind to any. Growth counted, self-limited or not, at any temperature that the paper tried, unless one foreign solid stayed favoured. The figures are rev-vdW-DF2's. Its new cases are too few for a pass. Of 6 processes that grew the metal, it grew it in 3, but all of those are just old cases with one more dose. In 6 that grew an oxide or a nitride, it grew no metal, but nothing else either. For 7 precursors, its temperatures of decomposition were a mean 219 K from the published ones (42% of the absolute temperature; +162 K with its sign), or 120 K (23%; +40 K) if their carbon can become graphite, against 85 K for guessing their median. Many of the published ones are only upper bounds, and one is disputed. On the old cases, which are no test of the changes, it grew the metal in 19 of the 24 that did (RPBE in 4, and rev-vdW-DF2 in 2 if every adsorbate crowds every other), and wrongly in 3 of the 11 that didn't. It was off by 78 K (16%; +58 K) in 18 lowest reported temperatures of growth, against 47 K for guessing, and by 267 K (50%; +255 K) in 8 of decomposition, or 126 K (24%; +37 K) with graphite, against 86 K. Temperatures outside 50 to 650 °C count as those ends, and without graphite 9 of the 15 precursors didn't decompose below 650 °C. Most of the processes that grew the metal burn the ligands of Ru, Rh or Ir, and none confirms the model's growth from a chloride, or of a silicide or an aluminide. The model also missed our pass mark on published processes for Co, Cu, Ni, Pt, W and four nitrides, with no silicide or aluminide among them. They were listed beforehand, but the model was then changed after runs on closely related cycles, and a few weren't calculated. In rev-vdW-DF2 it grew the metal in 13 of 15 that did (7 if every adsorbate crowds every other, and 4 in RPBE), though two of those were only a Cu precursor's own decomposition. The count stayed at 13 until more of nitrogen's steps were added, which made it 14, but that came after these results had been seen, so the gain is no test. It grew the metal in just 2 of 12 more that had been set aside as poorer tests. It grew a conducting nitride in 2 of 10 that did, and only from 450 °C. Of 28 that gave an oxide, another nitride or nothing, it wrongly grew the conductor in 11 (4 with that crowding), and nothing in 14. With O₂ or O₃ as the only co-reactant, all 12 processes of Co, Cu, Ni and W really gave oxides, but it gave the metal in 7. It was off by a mean 122 K (23% of the absolute temperature; +89 K with its sign) in 11 lowest reported temperatures of growth, most of all on the nitrides, against 79 K for guessing their median. In 11 temperatures of decomposition, many only bounds and none on Cu or Ni, it was off by 264 K (51%; +264 K), or 135 K (26%; +84 K) with graphite, against 66 K. Those figures count as 650 °C the 2 that didn't grow below that, and the 7 that didn't decompose (1 with graphite)."], "members": [{"member": "Ir(100)", "note": "With shared crowding, 75 K. At 325 °C rev-vdW-DF2 favours solid C after Ir(hfac)(CO)2, by 0.77 eV an atom. The model keeps such atoms on top, for another dose to remove, so a real film may be less pure, or that solid. The precursor's carbon has no sink in the model's main runs, so any that stays shuts the face, and limits the growth by assumption. A lack of deposition by the precursor alone, or a window's upper end, is therefore no sign that it's stable. In the other limit, if its carbon can also become graphite with no barrier, which may be too easy, the precursor alone still stops up to 650 °C in rev-vdW-DF2. Other residues, or fragments that don't reach bare C, can still shut the face, so that is no sign of stability either.", "rev-vdW-DF2": 175.0, "r²SCAN+rVV10": 200.0, "optB88-vdW": 200.0, "RPBE": 0.0}, {"member": "Ir(111)", "note": "The precursor's carbon has no sink in the model's main runs, so any that stays shuts the face, and limits the growth by assumption. A lack of deposition by the precursor alone, or a window's upper end, is therefore no sign that it's stable. In the other limit, if its carbon can also become graphite with no barrier, which may be too easy, the precursor alone still stops up to 650 °C in rev-vdW-DF2. Other residues, or fragments that don't reach bare C, can still shut the face, so that is no sign of stability either.", "rev-vdW-DF2": 0.0, "r²SCAN+rVV10": 225.0, "optB88-vdW": 0.0, "RPBE": 0.0}, {"member": "Ir(211)", "note": "With shared crowding, 175 K. At 275 °C rev-vdW-DF2 favours solid C after Ir(hfac)(CO)2, by 0.75 eV an atom. The model keeps such atoms on top, for another dose to remove, so a real film may be less pure, or that solid. In the model all sites are alike, and each fragment and top has the best place that was found, so on this face every site can act as the step's edge, and the terraces have no paths of their own. As the precursor lands, a ligand already lets go of much of its hold on the metal, so its binding includes that, and its first barriers aren't those of the whole molecule. Whether a search finds such a form is partly chance, and can make similar precursors' binding differ by over 2 eV. The precursor's carbon has no sink in the model's main runs, so any that stays shuts the face, and limits the growth by assumption. A lack of deposition by the precursor alone, or a window's upper end, is therefore no sign that it's stable. In the other limit, if its carbon can also become graphite with no barrier, which may be too easy, the precursor alone still stops up to 650 °C in rev-vdW-DF2. Other residues, or fragments that don't reach bare C, can still shut the face, so that is no sign of stability either. At 175 to 200 °C in rev-vdW-DF2; 150 °C in r²SCAN+rVV10; 175 to 225 °C in optB88-vdW; 125 °C in RPBE the cycles don't settle, but swing, and their mean is given. Such swings need the model's uniform layer, and may not be real.", "rev-vdW-DF2": 275.0, "r²SCAN+rVV10": 250.0, "optB88-vdW": 250.0, "RPBE": 275.0}], "agreement": {"margin": 25.0, "all methods but RPBE": {"on_each_member's_sign": {"agree": 2, "disagree": 0, "too_close_to_tell": 1}, "on_each_pair's_order": {"agree": 1, "disagree": 0, "too_close_to_tell": 2}}, "all methods": {"on_each_member's_sign": {"agree": 1, "disagree": 0, "too_close_to_tell": 2}, "on_each_pair's_order": {"agree": 1, "disagree": 0, "too_close_to_tell": 2}}, "r²SCAN+rVV10 against rev-vdW-DF2": {"on_each_member's_sign": {"agree": 2, "disagree": 0, "too_close_to_tell": 1}, "on_each_pair's_order": {"agree": 1, "disagree": 0, "too_close_to_tell": 2}, "mean_difference": 75.0, "mean_absolute_difference_as_percent_of_the_mean_size": 61.1, "mean_absolute_difference_in_changes_between_members_as_percent_of_their_mean_size": 90.9}, "optB88-vdW against rev-vdW-DF2": {"on_each_member's_sign": {"agree": 2, "disagree": 0, "too_close_to_tell": 1}, "on_each_pair's_order": {"agree": 3, "disagree": 0}, "mean_difference": 0.0, "mean_absolute_difference_as_percent_of_the_mean_size": 11.1, "mean_absolute_difference_in_changes_between_members_as_percent_of_their_mean_size": 18.2}, "RPBE against rev-vdW-DF2": {"on_each_member's_sign": {"agree": 1, "disagree": 0, "too_close_to_tell": 2}, "on_each_pair's_order": {"agree": 2, "disagree": 0, "too_close_to_tell": 1}, "mean_difference": -58.3, "mean_absolute_difference_as_percent_of_the_mean_size": 38.9, "mean_absolute_difference_in_changes_between_members_as_percent_of_their_mean_size": 63.6}}}]}